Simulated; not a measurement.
{"material": "amorphous Si₇₄Ta₂₆ oxynitride with 14% N", "family": "silicate, aluminate and oxynitride glasses", "design": {"Al": 0, "Mg": 0, "Sr": 0, "La": 0, "Y": 0, "Sc": 0, "Ta": 26, "Ti": 0, "nitrogen": 14}, "nominal_atomic_percent": {"Si": 24.74, "Ta": 8.69, "O": 57.24, "N": 9.32}, "method": "One small cell of this glass, which a learned potential quenched from the melt. r²SCAN in the DFT code relaxed the atoms without spin, in a cell whose volume the potential had set, and HSE06 was run on the result. A gap lies between a cell's highest filled and lowest empty levels at Γ, so tail and defect states count. The formation energy is from the elements' crystals and O₂ and N₂ molecules, with no correction. The quench is many orders of magnitude faster than any real melt's, and the glass has no hydrogen or pores, so a deposited film may be denser or lighter. This composition may crystallise, unmix or lose nitrogen when it is really melted.", "check_against_measurements": "None of these values has been checked against measurements.", "atoms_in_the_cell": {"N": 7, "O": 45, "Si": 19, "Ta": 7}, "shows_crystalline_order": false, "formation_energy_ev_per_atom": -2.6, "r2scan_gap_ev": 3.152, "hse06_gap_ev": 4.083, "relaxation": {"converged": true, "steps": 7, "energy_change_ev": -0.163, "largest_force_left_ev_per_angstrom": 0.043}, "structure_from_the_learned_potential": {"cubic_cell_side_angstrom": 10.557, "positions_angstrom": {"N": [[5.891, 10.536, 10.118], [3.282, 6.875, 4.113], [0.136, 6.495, 4.611], [7.84, 1.538, 8.062], [7.978, 4.908, 4.355], [9.342, 0.942, 4.826], [0.161, 9.448, 3.766]], "O": [[5.645, 5.863, 5.443], [4.401, 8.04, 6.331], [9.97, 1.004, 1.851], [1.432, 1.032, 6.013], [6.525, 2.616, 3.747], [2.844, 6.148, 0.318], [9.085, 8.918, 5.899], [6.304, 4.392, 1.925], [7.89, 9.506, 3.606], [2.941, 1.765, 9.374], [1.963, 7.791, 2.1], [5.766, 8.117, 4.131], [5.662, 0.174, 4.417], [7.578, 6.178, 0.635], [3.339, 4.431, 8.874], [3.981, 2.179, 4.065], [3.22, 4.29, 2.468], [1.327, 2.867, 1.349], [5.275, 5.663, 10.065], [9.848, 4.649, 0.307], [9.633, 2.338, 9.817], [4.048, 1.236, 1.43], [7.134, 4.116, 6.911], [10.037, 2.818, 7.006], [8.595, 3.248, 2.229], [5.808, 1.995, 6.155], [3.177, 2.405, 7.098], [5.424, 2.819, 8.55], [5.674, 9.753, 2.057], [3.336, 7.066, 8.476], [7.985, 6.588, 6.597], [0.25, 0.75, 8.32], [1.827, 8.035, 6.262], [1.027, 8.884, 10.192], [8.942, 9.731, 9.968], [9.761, 7.319, 0.291], [3.588, 9.292, 0.478], [5.085, 6.599, 1.866], [7.312, 8.894, 7.845], [10.463, 3.827, 4.242], [9.517, 5.854, 2.474], [2.922, 9.72, 7.843], [9.726, 7.929, 8.273], [1.38, 1.513, 3.533], [1.691, 10.349, 1.736]], "Si": [[6.265, 9.522, 3.529], [0.539, 0.259, 2.776], [5.473, 1.754, 4.608], [9.677, 5.283, 4.0], [3.107, 8.176, 7.286], [9.562, 1.871, 8.254], [4.76, 7.185, 4.99], [6.6, 2.642, 7.408], [4.79, 10.378, 0.838], [2.049, 8.994, 0.927], [7.333, 3.832, 3.092], [6.09, 5.681, 0.939], [10.027, 8.492, 9.795], [9.181, 5.973, 0.919], [3.715, 5.863, 9.534], [7.171, 5.371, 5.836], [8.533, 8.031, 7.13], [3.79, 2.913, 8.521], [9.193, 9.833, 4.55]], "Ta": [[1.34, 7.799, 4.406], [7.367, 10.359, 9.068], [2.111, 0.869, 7.787], [2.913, 2.349, 2.465], [0.063, 2.154, 5.245], [3.294, 6.193, 2.24], [10.023, 2.809, 1.023]]}}, "structure_relaxed_by_dft": {"cubic_cell_side_angstrom": 10.557, "positions_angstrom": {"N": [[5.845, 10.549, 10.07], [3.311, 6.921, 4.084], [0.154, 6.514, 4.608], [7.81, 1.52, 8.053], [8.008, 4.921, 4.36], [9.383, 0.986, 4.832], [0.169, 9.466, 3.801]], "O": [[5.664, 5.871, 5.424], [4.452, 8.038, 6.335], [9.991, 1.019, 1.88], [1.406, 0.961, 6.038], [6.554, 2.633, 3.786], [2.853, 6.151, 0.316], [9.038, 8.961, 5.91], [6.325, 4.399, 1.942], [7.902, 9.574, 3.592], [2.949, 1.726, 9.339], [1.938, 7.773, 2.087], [5.807, 8.125, 4.124], [5.652, 0.18, 4.398], [7.577, 6.214, 0.652], [3.316, 4.417, 8.883], [3.995, 2.186, 4.027], [3.217, 4.274, 2.448], [1.331, 2.845, 1.313], [5.279, 5.633, 10.079], [9.823, 4.63, 0.314], [9.562, 2.302, 9.829], [4.032, 1.235, 1.421], [7.113, 4.106, 6.883], [10.055, 2.803, 7.031], [8.614, 3.251, 2.249], [5.77, 1.973, 6.164], [3.077, 2.409, 7.087], [5.385, 2.838, 8.514], [5.669, 9.736, 2.033], [3.377, 7.051, 8.466], [7.993, 6.602, 6.599], [0.216, 0.738, 8.351], [1.865, 8.009, 6.261], [1.007, 8.92, 10.193], [8.904, 9.709, 10.024], [9.802, 7.302, 0.289], [3.571, 9.281, 0.481], [5.065, 6.567, 1.878], [7.289, 8.888, 7.868], [10.516, 3.862, 4.246], [9.542, 5.867, 2.475], [2.952, 9.697, 7.844], [9.718, 7.964, 8.272], [1.412, 1.52, 3.534], [1.696, 10.334, 1.761]], "Si": [[6.28, 9.542, 3.517], [0.541, 0.259, 2.791], [5.473, 1.763, 4.6], [9.706, 5.28, 3.987], [3.143, 8.161, 7.276], [9.537, 1.861, 8.256], [4.786, 7.2, 4.979], [6.572, 2.642, 7.398], [4.778, 10.367, 0.822], [2.031, 8.991, 0.929], [7.364, 3.836, 3.102], [6.099, 5.667, 0.942], [10.011, 8.494, 9.802], [9.179, 5.973, 0.919], [3.715, 5.846, 9.535], [7.185, 5.381, 5.829], [8.515, 8.052, 7.137], [3.75, 2.903, 8.488], [9.199, 9.859, 4.557]], "Ta": [[1.365, 7.812, 4.412], [7.364, 10.355, 9.081], [2.071, 0.826, 7.799], [2.897, 2.35, 2.457], [0.107, 2.176, 5.274], [3.289, 6.181, 2.232], [10.022, 2.802, 1.014]]}}, "run_times": ["a learned potential's quench at 7 K/ps in LAMMPS, 4 melts to a run, 4 runs (398 to 401 atoms): 3,220 to 4,746 s each on 4 vCPUs (AMD EPYC, Intel Xeon).", "a learned potential's quench of 6 small cells in LAMMPS (78 atoms): 164 s on 4 vCPUs (AMD EPYC).", "r²SCAN relaxation, 6 runs (78 to 80 atoms): 41 to 112 s each on 16 vCPUs (AMD EPYC).", "r²SCAN single point, 6 runs (78 to 80 atoms): 7 to 12 s each on 16 vCPUs (AMD EPYC, Intel Xeon).", "HSE06 single point, 6 runs (78 to 80 atoms): 13 to 27 s each on 16 vCPUs (AMD EPYC, Intel Xeon)."]}